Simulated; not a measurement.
{"formula": "CaPd6Bi", "space_group": "P4/mmm", "property": "Bader charges", "method": {"name": "r²SCAN, with Bader's analysis of the density", "program": "our DFT code", "known_error": "In our tests on over 100 crystals, our DFT code's and VASP's mean charges of an element differed by 0.01 e in the median, and by about 0.3 e at most, in perchlorates, where our DFT code's match a calculation with all the electrons."}, "notes": ["A Bader charge is not an oxidation state: in a salt it's usually smaller, and in an alloy it also counts how the atoms share the space.", "Our own script averages the atoms' charges, and gives any maximum of the density on a bond between two like atoms of a non-metal or metalloid to those atoms.", "Electrons between the atoms, as in an electride, count as an atom's unless the density has a maximum there.", "The values leave out spin–orbit coupling."], "caution": "The crystal's structure or ground state is in some doubt; see the notes after the results.", "values": {"mean_charges_e": {"Ca": 1.33, "Pd": -0.34, "Bi": 0.74}, "mean_basin_volumes_Å3": {"Ca": 11.3, "Pd": 17.8, "Bi": 18.4}}, "structure": {"cell": {"a": 5.736, "c": 4.147}, "sites": [["Ca", "1a", 0, 0, 0], ["Pd", "2f", 0, 0.5, 0], ["Pd", "4k", 0.2516, 0.2516, 0.5], ["Bi", "1c", 0.5, 0.5, 0]], "relaxed_in": "r²SCAN", "starting_structure": "a guess, made by putting other elements into another crystal's structure, and relaxing or resizing it with learned potentials"}, "ground_state": {"method": "r²SCAN", "program": "our DFT code", "energy_above_hull_meV_per_atom": 16, "magnetic_order": "none"}, "notes_on_the_results": {"notes": ["The remaining notes are on the crystal's structure and ground state.", "The crystal lies 16 meV per atom above another structure of this formula, one from our own calculations in space group Fm-3m."]}, "run_times": {"this_property": ["Our DFT code, r²SCAN single point with Bader charges (8 atoms, 648 k-points): 23 s on 4 vCPUs (AMD EPYC)."]}}